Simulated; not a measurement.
{"series": "Selective deposition: MoCl₅ [molybdenum pentachloride] on a layer of each inhibitor on bare Rh(111)", "what_changes": "the inhibitor", "about": "These values are gathered from the members' own records, and the series may have further members that aren't given here. A pair of members is compared in the methods that have both. The methods disagree on it if two put it in opposite orders, each by more than any stated margin, and it's otherwise too close to tell if one is within that margin. Signs are counted likewise. A percentage is null where the mean size is within the margin. Agreement between methods doesn't show that they're right.", "quantities": [{"quantity": "the whole precursor's adsorption energy on the full layer, in eV", "methods_and_checks": ["Plane-wave PAW DFT on slabs in the DFT code. Learned potentials proposed the structures, r²SCAN+rVV10 converged them, and any other method is a single point on those. Energies have no zero-point terms. Each member has the fastest of its searched reactions, by transition-state theory at 250 °C and 10 Pa, so the sort can change along the series. A product can fall back until its by-product leaves, or until a further step uses it up, which is assumed to take a second. An H atom that splits off an arriving molecule on a metal is assumed not to return. The layer is one packing in a small periodic cell, on an ideal slab, and a missing molecule repeats in every cell. A real layer has a range of gaps, and boundaries and dirt, and can spread aside to make room. A co-reactant can also change it, as by hydrolysing a silane's remaining ligands. So these numbers don't say whether a real film grows. No barrier in a layer has been checked against a measurement. Forty cases on layers were searched again, from another seed and with twice the effort. In r²SCAN+rVV10, 76 bound states moved by 0.06 eV on average (5% of the binding), and three were lower by 0.2 to 0.9 eV. 126 reactions' tops moved by 0.15 eV (13% of their mean distance from the gas's level): 12 were lower by 0.2 to 1.3 eV, and 14 higher by 0.2 to 1.0. So the fastest rate at 250 °C moved over a hundredfold on 17 of 75 faces. Both searches share their potentials and their rules for sites, and can miss the same path. These are calculated steps on ideal slabs, and no forecast of whether or where a film grows, even where the methods agree. A rule that we built on such steps called 22 of 50 published cases of selective deposition rightly (44%), where always saying “no selectivity” gets 25."], "members": [{"member": "BuSH [butanethiol]", "note": "It's held by a transfer of charge, with no bond, and so this depends on its coverage.", "r²SCAN+rVV10": -1.13, "rev-vdW-DF2": -0.9, "optB88-vdW": -1.1}, {"member": "SiMe₃(NMe₂) [(dimethylamino)trimethylsilane]", "r²SCAN+rVV10": -4.02, "rev-vdW-DF2": -3.49, "optB88-vdW": -3.46}], "agreement": {"margin": 0.1, "all methods": {"on_each_member's_sign": {"agree": 2, "disagree": 0}, "on_each_pair's_order": {"agree": 1, "disagree": 0}}, "rev-vdW-DF2 against r²SCAN+rVV10": {"on_each_member's_sign": {"agree": 2, "disagree": 0}, "on_each_pair's_order": {"agree": 1, "disagree": 0}, "mean_difference": 0.38, "mean_absolute_difference_as_percent_of_the_mean_size": 14.8, "mean_absolute_difference_in_changes_between_members_as_percent_of_their_mean_size": 10.4}, "optB88-vdW against r²SCAN+rVV10": {"on_each_member's_sign": {"agree": 2, "disagree": 0}, "on_each_pair's_order": {"agree": 1, "disagree": 0}, "mean_difference": 0.295, "mean_absolute_difference_as_percent_of_the_mean_size": 11.5, "mean_absolute_difference_in_changes_between_members_as_percent_of_their_mean_size": 18.3}}}, {"quantity": "the energy of the fastest reaction's top on the full layer, from the reactants, in eV", "methods_and_checks": ["Plane-wave PAW DFT on slabs in the DFT code. Learned potentials proposed the structures, r²SCAN+rVV10 converged them, and any other method is a single point on those. Energies have no zero-point terms. Each member has the fastest of its searched reactions, by transition-state theory at 250 °C and 10 Pa, so the sort can change along the series. A product can fall back until its by-product leaves, or until a further step uses it up, which is assumed to take a second. An H atom that splits off an arriving molecule on a metal is assumed not to return. The layer is one packing in a small periodic cell, on an ideal slab, and a missing molecule repeats in every cell. A real layer has a range of gaps, and boundaries and dirt, and can spread aside to make room. A co-reactant can also change it, as by hydrolysing a silane's remaining ligands. So these numbers don't say whether a real film grows. No barrier in a layer has been checked against a measurement. Forty cases on layers were searched again, from another seed and with twice the effort. In r²SCAN+rVV10, 76 bound states moved by 0.06 eV on average (5% of the binding), and three were lower by 0.2 to 0.9 eV. 126 reactions' tops moved by 0.15 eV (13% of their mean distance from the gas's level): 12 were lower by 0.2 to 1.3 eV, and 14 higher by 0.2 to 1.0. So the fastest rate at 250 °C moved over a hundredfold on 17 of 75 faces. Both searches share their potentials and their rules for sites, and can miss the same path. These are calculated steps on ideal slabs, and no forecast of whether or where a film grows, even where the methods agree. A rule that we built on such steps called 22 of 50 published cases of selective deposition rightly (44%), where always saying “no selectivity” gets 25."], "members": [{"member": "BuSH [butanethiol]", "note": "[C₄H₉S]* + MoCl₅ → Cl* + [C₄H₉S]MoCl₄, where the inhibitor's group is in square brackets. Its top is a constrained structure, and no saddle. ", "r²SCAN+rVV10": 2.83, "rev-vdW-DF2": 3.04, "optB88-vdW": 2.58}, {"member": "SiMe₃(NMe₂) [(dimethylamino)trimethylsilane]", "note": "MoCl₅ → MoCl₄* + Cl*. Somewhere on its path inhibitors have moved across the face, with no barrier calculated for that.", "r²SCAN+rVV10": -3.72, "rev-vdW-DF2": -3.15, "optB88-vdW": -3.07}, {"member": "aniline", "note": "MoCl₅ → MoCl₄* + Cl*. Somewhere on its path inhibitors have moved across the face, with no barrier calculated for that.", "r²SCAN+rVV10": -1.68, "rev-vdW-DF2": -1.15, "optB88-vdW": -1.4}], "agreement": {"margin": 0.1, "all methods": {"on_each_member's_sign": {"agree": 3, "disagree": 0}, "on_each_pair's_order": {"agree": 3, "disagree": 0}}, "rev-vdW-DF2 against r²SCAN+rVV10": {"on_each_member's_sign": {"agree": 3, "disagree": 0}, "on_each_pair's_order": {"agree": 3, "disagree": 0}, "mean_difference": 0.437, "mean_absolute_difference_as_percent_of_the_mean_size": 15.9, "mean_absolute_difference_in_changes_between_members_as_percent_of_their_mean_size": 5.5}, "optB88-vdW against r²SCAN+rVV10": {"on_each_member's_sign": {"agree": 3, "disagree": 0}, "on_each_pair's_order": {"agree": 3, "disagree": 0}, "mean_difference": 0.227, "mean_absolute_difference_as_percent_of_the_mean_size": 14.3, "mean_absolute_difference_in_changes_between_members_as_percent_of_their_mean_size": 13.7}}}, {"quantity": "the whole precursor's adsorption energy on the layer with one molecule missing, in eV", "methods_and_checks": ["Plane-wave PAW DFT on slabs in the DFT code. Learned potentials proposed the structures, r²SCAN+rVV10 converged them, and any other method is a single point on those. Energies have no zero-point terms. Each member has the fastest of its searched reactions, by transition-state theory at 250 °C and 10 Pa, so the sort can change along the series. A product can fall back until its by-product leaves, or until a further step uses it up, which is assumed to take a second. An H atom that splits off an arriving molecule on a metal is assumed not to return. The layer is one packing in a small periodic cell, on an ideal slab, and a missing molecule repeats in every cell. A real layer has a range of gaps, and boundaries and dirt, and can spread aside to make room. A co-reactant can also change it, as by hydrolysing a silane's remaining ligands. So these numbers don't say whether a real film grows. No barrier in a layer has been checked against a measurement. Forty cases on layers were searched again, from another seed and with twice the effort. In r²SCAN+rVV10, 76 bound states moved by 0.06 eV on average (5% of the binding), and three were lower by 0.2 to 0.9 eV. 126 reactions' tops moved by 0.15 eV (13% of their mean distance from the gas's level): 12 were lower by 0.2 to 1.3 eV, and 14 higher by 0.2 to 1.0. So the fastest rate at 250 °C moved over a hundredfold on 17 of 75 faces. Both searches share their potentials and their rules for sites, and can miss the same path. These are calculated steps on ideal slabs, and no forecast of whether or where a film grows, even where the methods agree. A rule that we built on such steps called 22 of 50 published cases of selective deposition rightly (44%), where always saying “no selectivity” gets 25."], "members": [{"member": "BuSH [butanethiol]", "note": "It's held by a transfer of charge, with no bond, and so this depends on its coverage.", "r²SCAN+rVV10": -1.4, "rev-vdW-DF2": -1.19, "optB88-vdW": -1.42}, {"member": "SiMe₃(NMe₂) [(dimethylamino)trimethylsilane]", "r²SCAN+rVV10": -4.48, "rev-vdW-DF2": -3.83, "optB88-vdW": -3.78}, {"member": "aniline", "r²SCAN+rVV10": -3.18, "rev-vdW-DF2": -2.49, "optB88-vdW": -2.66}], "agreement": {"margin": 0.1, "all methods": {"on_each_member's_sign": {"agree": 3, "disagree": 0}, "on_each_pair's_order": {"agree": 3, "disagree": 0}}, "rev-vdW-DF2 against r²SCAN+rVV10": {"on_each_member's_sign": {"agree": 3, "disagree": 0}, "on_each_pair's_order": {"agree": 3, "disagree": 0}, "mean_difference": 0.517, "mean_absolute_difference_as_percent_of_the_mean_size": 17.1, "mean_absolute_difference_in_changes_between_members_as_percent_of_their_mean_size": 15.6}, "optB88-vdW against r²SCAN+rVV10": {"on_each_member's_sign": {"agree": 3, "disagree": 0}, "on_each_pair's_order": {"agree": 3, "disagree": 0}, "mean_difference": 0.4, "mean_absolute_difference_as_percent_of_the_mean_size": 13.7, "mean_absolute_difference_in_changes_between_members_as_percent_of_their_mean_size": 23.4}}}, {"quantity": "the energy of the fastest reaction's top on the layer with one molecule missing, from the reactants, in eV", "methods_and_checks": ["Plane-wave PAW DFT on slabs in the DFT code. Learned potentials proposed the structures, r²SCAN+rVV10 converged them, and any other method is a single point on those. Energies have no zero-point terms. Each member has the fastest of its searched reactions, by transition-state theory at 250 °C and 10 Pa, so the sort can change along the series. A product can fall back until its by-product leaves, or until a further step uses it up, which is assumed to take a second. An H atom that splits off an arriving molecule on a metal is assumed not to return. The layer is one packing in a small periodic cell, on an ideal slab, and a missing molecule repeats in every cell. A real layer has a range of gaps, and boundaries and dirt, and can spread aside to make room. A co-reactant can also change it, as by hydrolysing a silane's remaining ligands. So these numbers don't say whether a real film grows. No barrier in a layer has been checked against a measurement. Forty cases on layers were searched again, from another seed and with twice the effort. In r²SCAN+rVV10, 76 bound states moved by 0.06 eV on average (5% of the binding), and three were lower by 0.2 to 0.9 eV. 126 reactions' tops moved by 0.15 eV (13% of their mean distance from the gas's level): 12 were lower by 0.2 to 1.3 eV, and 14 higher by 0.2 to 1.0. So the fastest rate at 250 °C moved over a hundredfold on 17 of 75 faces. Both searches share their potentials and their rules for sites, and can miss the same path. These are calculated steps on ideal slabs, and no forecast of whether or where a film grows, even where the methods agree. A rule that we built on such steps called 22 of 50 published cases of selective deposition rightly (44%), where always saying “no selectivity” gets 25."], "members": [{"member": "BuSH [butanethiol]", "note": "MoCl₅ → MoCl₄* + Cl*. Its top is a constrained structure, and no saddle. Somewhere on its path inhibitors have moved across the face, with no barrier calculated for that. Somewhere on its path other bonds changed too, or an inhibitor was pushed up.", "rev-vdW-DF2": 2.47, "optB88-vdW": 2.4}, {"member": "SiMe₃(NMe₂) [(dimethylamino)trimethylsilane]", "note": "MoCl₅ → MoCl₄* + Cl*.", "r²SCAN+rVV10": -4.46, "rev-vdW-DF2": -3.81, "optB88-vdW": -3.76}, {"member": "aniline", "note": "MoCl₅ → its products* (Mo–Cl parted). It's taken to have no barrier, which DFT didn't test. Somewhere on its path inhibitors have moved across the face, with no barrier calculated for that."}]}]}